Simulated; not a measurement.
{"material": "Fm-3m BaSe(100) on Pnma Ba₃GeO(010)", "family": "junctions of semiconductors and insulators", "design": {"substrate": "Ba3GeO", "film": "BaSe", "fit": 1}, "method": "One abrupt interface between two stoichiometric slabs in vacuum, at 0 K, with the film strained to the substrate. Indices are on the axes of each space group's standard setting. Each crystal was relaxed beforehand in r²SCAN+rVV10 in VASP. The learned potential PET-MAD ranked its faces and endings, and with D3 chose the arrangement, and but for magnetic metals and some other magnets set the film's thinning and inner displacements and each slab's far face, which DFT holds as they are. r²SCAN+rVV10 in our DFT code (PAW, 480 eV, dipole correction) relaxed up to 6 Å on each side of the interface, and the same atoms of each slab alone, for up to three pairs of endings. The values are those of the pair with the highest work of separation less the cost of its two cuts, which is the potential's less what the bare slabs gain in DFT. Band edges are those of the unstrained bulk crystals in HSE06, plus any spin–orbit shift from r²SCAN in VASP, lined up by the atoms' potentials in each slab's middle, and followed to the interface along any field there.", "check_against_measurements": {"summary": "The valence offsets were compared with published measurements on 103 pairs, whatever face was measured, and the conduction offsets on 40, many of them derived from measured gaps. They were 0.91 and 0.93 eV off (root mean square). Half of the valence offsets were within 0.38 eV, but 19 missed by over 1 eV, and the worst by 3.9 eV. Sorted afterwards, those with a face that is said to be made neutral by a partly filled plane, or with a warning of a field, did no better than predicting no change, and those with a gap of over 6 eV were about 1.2 eV off. The work and the dipole are unchecked. About a fifth of the library was added after this comparison: most of its magnets, ordered alloys and semimetals, every crystal of over 24 atoms, and those with Pr, Nd or a noble gas.", "properties": {"valence offset": {"bar": "missed, with a mean error in a change of 0.92 eV, against a bar of 0.35 and 1.76 for predicting no change", "least_change_taken_as_resolved": "0.95 eV"}, "conduction offset": {"bar": "missed, with a mean error in a change of 0.70 eV, against a bar of 0.35 and 1.42 for predicting no change", "least_change_taken_as_resolved": "0.95 eV"}}}, "known_limit": "Our DFT code often warns that a k-mesh, which is shifted off Γ, lacks the crystal's symmetry. For 107 bulk crystals with that warning, the HSE06 gaps were within 0.1 eV of VASP's. Its effect on the slabs is untested.", "warnings": ["Nothing tests how far the two crystals would react in time, or whether this interface could be grown. Other faces, endings or oxygen contents can give very different values."], "caution": "Some of these results are doubtful; see the notes after them.", "substrate": {"formula": "Ba3GeO", "space_group": "Pnma", "lattice_lengths_A": [7.586, 10.701, 7.507], "face": "(010)", "cells_in_the_ending": 1, "outer_planes_before_relaxing": "O, Ba₂ at 0.4 Å, Ba₂Ge₂ at 2.7 Å (the cut goes through a plane of O₂, and leaves it partly filled, with O)", "on_the_relaxed_bare_face": "each element's outermost atom lies at a depth of 0.0 Å for O, 0.1 Å for Ba and 2.3 Å for Ge", "hse06_gap_eV": 0.58, "r2scan_rvv10_gap_without_spin_orbit_coupling_eV": 0.47, "spin_orbit_coupling_included": true, "bare_ionisation_energy_eV": 1.93, "bare_electron_affinity_eV": 1.35}, "film": {"formula": "BaSe", "space_group": "Fm-3m", "lattice_lengths_A": [6.609, 6.609, 6.609], "face": "(100)", "cells_in_the_ending": 1, "outer_planes_before_relaxing": "BaSe, BaSe at 3.3 Å", "on_the_relaxed_bare_face": "each element's outermost atom lies at a depth of 0.0 Å for Se and 0.0 Å for Ba", "note": "The lattice lengths are the unstrained crystal's, and the bare levels the strained film's.", "hse06_gap_eV": 2.67, "r2scan_rvv10_gap_without_spin_orbit_coupling_eV": 2.31, "spin_orbit_coupling_included": true, "bare_ionisation_energy_eV": 4.86, "bare_electron_affinity_eV": 2.19}, "fit": "5 cells of BaSe(100) on 2 of Ba₃GeO(010), with [01-3] along [101], in 113.9 Å² and 160 atoms; the film is strained by +2.7% and +1.6% in the plane and −0.5% along its normal", "values": {"valence_offset_eV": -2.69, "conduction_offset_eV": -0.61, "work_of_separation_J_per_m2": 0.52, "shortest_distance_across_A": 2.52, "interface_dipole_eV": 0.23, "alignment": "a broken gap (type III), with the lower conduction edge in BaSe and the higher valence edge in Ba₃GeO"}, "standard_errors": {"valence_offset_eV": 0.2, "conduction_offset_eV": 0.2, "interface_dipole_eV": 0.2}, "definitions": {"valence_offset_eV": "The film's valence edge less the substrate's.", "conduction_offset_eV": "The film's conduction edge less the substrate's.", "work_of_separation_J_per_m2": "The energy to part the interface into two relaxed slabs, with the film still strained.", "shortest_distance_across_A": "The shortest distance between an atom of the substrate and one of the film.", "interface_dipole_eV": "How far joining raises the film's levels against the substrate's, from where a common vacuum level puts them.", "standard_errors": "Rough allowances for tied endings, a field in a slab, charge in r²SCAN's bands or a semimetal's gap on the k-mesh. They aren't statistical, and leave out the method's own error."}, "search": ["the learned potential PET-MAD, with D3's dispersion, relaxed 32 placings, and has a work of separation of 0.52 J/m² for this one", "Ba₃GeO ends, before relaxing and in one cell of its face, in O, Ba₂ at 0.4 Å, Ba₂Ge₂ at 2.7 Å (the cut goes through a plane of O₂, and leaves it partly filled, with O)", "BaSe ends, before relaxing and in one cell of its face, in BaSe, BaSe at 3.3 Å"], "other_endings": [], "bonding": "shortest distance across 2.52 Å (Ba–O, the film's atom first); contacts within 1.17 times their covalent radii and 0.7 Å of both atoms' shortest: Ba–O 1.8 per nm² at 2.52–2.54 Å, Se–Ba 4.4 per nm² at 3.19–3.86 Å, Ba–Ba 0.9 per nm² at 3.72 Å", "structure": {"cell_A": [[7.507, 7.586, 0.0], [-7.507, 7.586, 0.0], [0.0, 0.0, 60.48]], "symbols": "O Ba Ba Ba Ba Ge Ge Ba Ba O O Ba Ba Ba Ba Ge Ge Ba Ba O O Ba Ba Ba Ba Ge Ge Ba Ba O O Ba Ba Ba Ba Ge Ge Ba Ba O O Ba Ba Ba Ba Ge Ge Ba Ba O O Ba Ba Ba Ba Ge Ge Ba Ba O O Ba Ba Ba Ba Ge Ge Ba Ba O O Ba Ba Ba Ba Ge Ge Ba Ba O O Ba Ba Ba Ba Ge Ge Ba Ba O O Ba Ba Ba Ba Ge Ge Ba Ba O Ba Se Ba Se Ba Se Ba Se Ba Se Ba Se Ba Se Ba Se Ba Se Ba Se Ba Se Ba Se Ba Se Ba Se Ba Se Ba Se Ba Se Ba Se Ba Se Ba Se Ba Se Ba Se Ba Se Ba Se Ba Se Ba Se Ba Se Ba Se Ba Se Ba Se", "substrate_atoms": 100, "positions_from_the_learned_potential_A": [[-3.36, 11.27, 7.6], [-1.81, 12.97, 7.77], [-2.31, 9.26, 7.66], [-6.84, 7.73, 9.92], [2.91, 3.92, 9.74], [-0.3, 11.01, 9.89], [3.86, 7.31, 9.99], [-2.17, 9.23, 12.15], [-1.66, 12.98, 12.12], [-7.45, 7.57, 12.48], [3.68, 3.78, 12.57], [2.14, 5.96, 12.97], [1.61, 2.16, 12.97], [6.97, 7.48, 15.24], [-3.21, 11.27, 15.24], [0.07, 4.03, 15.24], [-3.82, 7.82, 15.24], [1.61, 2.16, 17.51], [2.14, 5.96, 17.51], [3.75, 3.79, 17.92], [0.0, 0.0, 17.92], [-1.61, 13.01, 18.32], [-2.14, 9.22, 18.32], [-6.97, 7.69, 20.59], [3.21, 3.9, 20.59], [-0.07, 11.14, 20.59], [3.82, 7.35, 20.59], [-2.14, 9.22, 22.86], [-1.61, 13.01, 22.86], [0.0, 0.0, 23.27], [3.75, 3.79, 23.27], [2.14, 5.96, 23.67], [1.61, 2.16, 23.67], [6.97, 7.48, 25.94], [-3.21, 11.27, 25.94], [0.07, 4.03, 25.94], [-3.82, 7.82, 25.94], [1.61, 2.16, 28.22], [2.14, 5.96, 28.22], [3.75, 3.81, 28.37], [-0.01, 0.08, 28.71], [-1.78, 12.98, 29.15], [-2.25, 9.29, 29.01], [-6.92, 7.98, 31.25], [2.52, 4.13, 33.01], [-0.18, 10.91, 31.05], [3.93, 7.21, 31.5], [-1.8, 9.16, 33.25], [-1.33, 12.96, 33.32], [-2.74, 11.14, 34.08], [-3.36, 3.68, 7.6], [-1.81, 5.38, 7.77], [5.2, 9.26, 7.66], [0.66, 7.73, 9.92], [2.91, 11.51, 9.74], [-0.3, 3.42, 9.89], [-3.65, 7.31, 9.99], [5.33, 9.23, 12.15], [-1.66, 5.4, 12.12], [0.06, 7.57, 12.48], [3.68, 11.37, 12.57], [-5.36, 5.96, 12.97], [1.61, 9.75, 12.97], [-0.54, 7.48, 15.24], [-3.21, 3.69, 15.24], [0.07, 11.61, 15.24], [3.68, 7.82, 15.24], [1.61, 9.75, 17.51], [-5.36, 5.96, 17.51], [3.75, 11.38, 17.92], [-0.0, 7.59, 17.92], [-1.61, 5.42, 18.32], [5.36, 9.22, 18.32], [0.54, 7.69, 20.59], [3.21, 11.48, 20.59], [-0.07, 3.56, 20.59], [-3.68, 7.35, 20.59], [5.36, 9.22, 22.86], [-1.61, 5.42, 22.86], [-0.0, 7.59, 23.27], [3.75, 11.38, 23.27], [-5.36, 5.96, 23.67], [1.61, 9.75, 23.67], [-0.54, 7.48, 25.94], [-3.21, 3.69, 25.94], [0.07, 11.61, 25.94], [3.68, 7.82, 25.94], [1.61, 9.75, 28.22], [-5.36, 5.96, 28.22], [3.7, 11.38, 28.59], [0.07, 7.53, 28.68], [-1.71, 5.45, 29.09], [5.27, 9.22, 29.13], [0.73, 7.57, 31.22], [2.83, 11.55, 31.38], [-0.41, 3.66, 31.46], [-3.8, 7.41, 31.11], [5.06, 9.61, 33.54], [-2.46, 5.73, 33.52], [3.48, 11.54, 33.83], [-2.23, 2.86, 52.86], [-0.73, 5.89, 52.88], [-0.73, 5.89, 49.66], [-2.23, 2.86, 49.65], [-2.23, 2.86, 46.36], [-0.73, 5.89, 46.36], [-0.73, 5.89, 43.07], [-2.23, 2.86, 43.07], [-2.26, 2.84, 39.83], [-0.71, 5.91, 39.85], [-0.65, 5.89, 36.8], [-2.07, 2.78, 36.62], [0.77, 8.92, 52.86], [2.27, 11.96, 52.88], [2.27, 11.96, 49.66], [0.77, 8.93, 49.65], [0.78, 8.92, 46.36], [2.28, 11.96, 46.36], [2.28, 11.96, 43.07], [0.78, 8.92, 43.07], [0.76, 9.0, 39.77], [2.29, 11.96, 39.65], [2.38, 11.8, 36.12], [0.64, 8.87, 36.25], [-0.73, 13.48, 52.86], [0.77, 1.34, 52.88], [0.77, 1.34, 49.66], [-0.73, 13.48, 49.65], [-0.73, 13.48, 46.36], [0.78, 1.34, 46.36], [0.78, 1.34, 43.07], [-0.73, 13.48, 43.07], [-0.69, 13.46, 39.79], [0.81, 1.32, 39.77], [0.88, 1.29, 36.63], [-0.73, 13.59, 36.45], [2.27, 4.37, 52.86], [3.77, 7.41, 52.88], [3.77, 7.41, 49.66], [2.28, 4.38, 49.65], [2.28, 4.37, 46.36], [3.78, 7.41, 46.36], [3.78, 7.41, 43.07], [2.28, 4.37, 43.07], [2.29, 4.36, 39.85], [3.74, 7.39, 39.73], [3.66, 7.35, 36.57], [2.15, 4.4, 36.49], [-3.73, 7.41, 52.86], [-2.23, 10.44, 52.88], [-2.23, 10.45, 49.66], [-3.73, 7.41, 49.65], [-3.73, 7.41, 46.36], [-2.23, 10.44, 46.36], [-2.23, 10.44, 43.07], [-3.73, 7.41, 43.07], [-3.72, 7.37, 39.78], [-2.25, 10.45, 39.81], [-2.35, 10.61, 36.58], [-3.57, 7.41, 36.27]], "relaxed_positions_A": [[-3.36, 11.27, 7.6], [-1.81, 12.97, 7.77], [-2.31, 9.26, 7.66], [-6.84, 7.73, 9.92], [2.91, 3.92, 9.74], [-0.3, 11.01, 9.89], [3.86, 7.31, 9.99], [-2.17, 9.23, 12.15], [-1.66, 12.98, 12.12], [-7.45, 7.57, 12.48], [3.68, 3.78, 12.57], [2.14, 5.96, 12.97], [1.61, 2.16, 12.97], [6.97, 7.48, 15.24], [-3.21, 11.27, 15.24], [0.07, 4.03, 15.24], [-3.82, 7.82, 15.24], [1.61, 2.16, 17.51], [2.14, 5.96, 17.51], [3.75, 3.79, 17.92], [0.0, 0.0, 17.92], [-1.61, 13.01, 18.32], [-2.14, 9.22, 18.32], [-6.97, 7.69, 20.59], [3.21, 3.9, 20.59], [-0.07, 11.14, 20.59], [3.82, 7.35, 20.59], [-2.14, 9.22, 22.86], [-1.61, 13.01, 22.86], [0.0, 0.0, 23.27], [3.75, 3.79, 23.27], [2.14, 5.96, 23.67], [1.61, 2.16, 23.67], [6.97, 7.48, 25.94], [-3.21, 11.27, 25.94], [0.07, 4.03, 25.94], [-3.82, 7.82, 25.94], [1.61, 2.16, 28.22], [2.14, 5.96, 28.22], [3.74, 3.82, 28.37], [-0.01, 0.1, 28.73], [-1.79, 13.03, 29.1], [-2.22, 9.34, 29.0], [-6.95, 7.95, 31.23], [2.59, 4.1, 32.95], [-0.19, 10.98, 31.06], [3.98, 7.23, 31.47], [-1.66, 9.22, 33.26], [-1.34, 13.02, 33.32], [-2.7, 11.16, 34.12], [-3.36, 3.68, 7.6], [-1.81, 5.38, 7.77], [5.2, 9.26, 7.66], [0.66, 7.73, 9.92], [2.91, 11.51, 9.74], [-0.3, 3.42, 9.89], [-3.65, 7.31, 9.99], [5.33, 9.23, 12.15], [-1.66, 5.4, 12.12], [0.06, 7.57, 12.48], [3.68, 11.37, 12.57], [-5.36, 5.96, 12.97], [1.61, 9.75, 12.97], [-0.54, 7.48, 15.24], [-3.21, 3.69, 15.24], [0.07, 11.61, 15.24], [3.68, 7.82, 15.24], [1.61, 9.75, 17.51], [-5.36, 5.96, 17.51], [3.75, 11.38, 17.92], [0.0, 7.59, 17.92], [-1.61, 5.42, 18.32], [5.36, 9.22, 18.32], [0.54, 7.69, 20.59], [3.21, 11.48, 20.59], [-0.07, 3.56, 20.59], [-3.68, 7.35, 20.59], [5.36, 9.22, 22.86], [-1.61, 5.42, 22.86], [0.0, 7.59, 23.27], [3.75, 11.38, 23.27], [-5.36, 5.96, 23.67], [1.61, 9.75, 23.67], [-0.54, 7.48, 25.94], [-3.21, 3.69, 25.94], [0.07, 11.61, 25.94], [3.68, 7.82, 25.94], [1.61, 9.75, 28.22], [-5.36, 5.96, 28.22], [3.71, 11.4, 28.62], [0.07, 7.55, 28.71], [-1.71, 5.5, 29.1], [5.29, 9.28, 29.1], [0.77, 7.58, 31.22], [2.84, 11.53, 31.36], [-0.44, 3.72, 31.57], [-3.79, 7.46, 31.12], [5.03, 9.65, 33.57], [-2.6, 5.85, 33.55], [3.46, 11.57, 33.85], [-2.23, 2.84, 52.87], [-0.73, 5.87, 52.89], [-0.73, 5.88, 49.67], [-2.23, 2.84, 49.66], [-2.22, 2.84, 46.37], [-0.72, 5.87, 46.37], [-0.72, 5.87, 43.08], [-2.22, 2.84, 43.08], [-2.26, 2.82, 39.83], [-0.71, 5.88, 39.85], [-0.67, 5.82, 36.74], [-2.12, 2.74, 36.67], [0.77, 8.91, 52.87], [2.28, 11.94, 52.89], [2.27, 11.95, 49.67], [0.78, 8.91, 49.66], [0.78, 8.91, 46.37], [2.28, 11.94, 46.37], [2.28, 11.94, 43.08], [0.78, 8.91, 43.08], [0.76, 8.97, 39.74], [2.28, 11.93, 39.72], [2.32, 11.78, 36.09], [0.64, 8.83, 36.33], [-0.73, 13.46, 52.87], [0.77, 1.32, 52.89], [0.77, 1.32, 49.67], [-0.72, 13.46, 49.66], [-0.72, 13.46, 46.37], [0.78, 1.32, 46.37], [0.78, 1.32, 43.08], [-0.72, 13.46, 43.08], [-0.68, 13.46, 39.77], [0.81, 1.31, 39.78], [0.88, 1.31, 36.57], [-0.72, 13.6, 36.48], [2.28, 4.36, 52.87], [3.78, 7.39, 52.89], [3.78, 7.39, 49.67], [2.28, 4.36, 49.66], [2.28, 4.36, 46.37], [3.78, 7.39, 46.37], [3.78, 7.39, 43.08], [2.28, 4.36, 43.08], [2.29, 4.34, 39.84], [3.75, 7.38, 39.77], [3.66, 7.35, 36.58], [2.2, 4.38, 36.54], [-3.73, 7.39, 52.87], [-2.23, 10.43, 52.89], [-2.23, 10.43, 49.67], [-3.73, 7.39, 49.66], [-3.73, 7.39, 46.37], [-2.22, 10.42, 46.37], [-2.22, 10.42, 43.08], [-3.73, 7.39, 43.08], [-3.73, 7.35, 39.75], [-2.24, 10.45, 39.84], [-2.33, 10.59, 36.57], [-3.6, 7.39, 36.39]], "largest_force_eV_per_A": 0.036}, "notes_on_the_results": {"warnings": ["Ba₃GeO's bare levels, and so the dipole, are those of its partly filled plane, and may be far from a real surface's. So may the line-up, where the crystals hardly bond.", "In r²SCAN's narrower gaps the two crystals' bands overlap, so charge that passes between them may make the offsets too small.", "The joined cell has rearranged, moving an atom of Ba in Ba₃GeO by 1.8 Å, and another search could end elsewhere.", "The crystals have begun to react or mix, and the values include that. These atoms have lost at least half of their shortest bonds to their own crystal, and are bonded to the other: 1 Ba of Ba₃GeO (from O to Se)."]}, "run_times": ["structure search with the learned potential PET-MAD and D3 (160 atoms): 301 s on 16 vCPUs (Intel Xeon).", "r²SCAN+rVV10 potentials and edges of a bulk crystal in our DFT code, 2 runs (2 to 20 atoms): 7 to 20 s each on 16 vCPUs (Intel Xeon).", "HSE06 band edges of a bulk crystal in our DFT code (20 atoms): 7 s on 60 vCPUs (AMD EPYC).", "HSE06 band edges of a bulk crystal in our DFT code (2 atoms): 6 s on 16 vCPUs (AMD EPYC).", "r²SCAN+rVV10 relaxation of a slab in our DFT code, 2 runs (60 to 160 atoms): 23 to 608 s each on 16 vCPUs (AMD EPYC).", "r²SCAN+rVV10 single point of a slab in our DFT code, 2 runs (60 to 160 atoms): 26 to 292 s each on 16 vCPUs (AMD EPYC).", "r²SCAN+rVV10 relaxation of a slab in our DFT code (100 atoms): 550 s on 16 vCPUs (AMD EPYC).", "r²SCAN+rVV10 single point of a slab in our DFT code (100 atoms): 204 s on 16 vCPUs (AMD EPYC)."]}